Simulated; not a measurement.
{"formula": "KCdGeP2", "space_group": "P-1", "property": "band gap", "method": {"name": "HSE06, without phonons or spin–orbit coupling, but for the values that name the coupling", "program": "dft", "known_error": "In our tests on 150 semiconductors to which it gave 1 to 4 eV, HSE06 missed the measured gap by 0.3 eV on average, and was up to about 1 eV too narrow in ionic ones."}, "notes": ["Coordinates of k are in the reciprocal axes of the conventional cell."], "values": {"band_gap_eV": 1.61, "gap_type": "indirect", "valence_top_at": "zone-boundary point k = (0, 0.5, 0)", "conduction_bottom_at": "Γ", "least_direct_gap_eV": 1.78, "least_direct_gap_at": "Γ", "band_gap_with_spin_orbit_eV": 1.61}, "structure": {"cell": {"a": 7.841, "b": 8.247, "c": 8.462, "alpha": 70.23, "beta": 75.37, "gamma": 73.73}, "sites": [["K", "2i", 0.0426, 0.2372, 0.181], ["K", "2i", 0.0545, 0.196, 0.6963], ["Cd", "2i", 0.4678, 0.8215, 0.6665], ["Cd", "2i", 0.4924, 0.9006, 0.1896], ["Ge", "2i", 0.338, 0.55, 0.5272], ["Ge", "2i", 0.4542, 0.5878, 0.1005], ["P", "2i", 0.258, 0.4455, 0.3338], ["P", "2i", 0.258, 0.8607, 0.4642], ["P", "2i", 0.2789, 0.4041, 0.8183], ["P", "2i", 0.3008, 0.8696, 0.9633]], "relaxed_in": "r²SCAN+rVV10", "starting_structure": "a guess, made by putting other elements into another crystal's structure, and relaxing or resizing it with learned potentials"}, "ground_state": {"method": "r²SCAN+rVV10", "program": "dft", "energy_above_hull_meV_per_atom": 0, "band_gap_eV": 1.24, "magnetic_order": "none"}, "notes_on_the_results": {"notes": ["Spin–orbit coupling doesn't change the gap in r²SCAN on this structure, and so is taken not to change HSE06's."]}, "run_times": {"this_property": ["HSE06 single point with band energies (20 atoms, 36 k-points, bands at 7 k-points): 34 s on 32 vCPUs (Intel Xeon).", "r²SCAN single point (20 atoms, 3×3×3 k-mesh): 23 s on 4 vCPUs (Intel Xeon).", "r²SCAN single point (20 atoms, 80 k-points): 16 s on 16 vCPUs (Intel Xeon).", "r²SCAN single point with band energies, 2 runs (20 atoms, 3×3×3 k-mesh): 11 s (bands at 51 k-points) and 30 s (bands at 105 k-points) on 16 vCPUs (Intel Xeon).", "r²SCAN+SOC single point with band energies (20 atoms, 3×3×3 k-mesh, with a search for the band edges over many further k-points): 36 s on 16 vCPUs (Intel Xeon).", "Together these used 44 vCPU-minutes.", "Of these, the runs added for a study of the band edges with spin–orbit coupling (methods run: r²SCAN, r²SCAN+SOC) used 26 vCPU-minutes.", "A calculation may also rest on runs that weren't added for it."]}}